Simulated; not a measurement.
{"series": "Ordered monolayers: R–PO(OH)₂ → RPO₃H* + H*; bare GaN(10-10); 3.04 molecules per nm²", "what_changes": "the tail", "about": "These values are gathered from the members' own records, and the series may have further members that aren't given here. A pair of members is compared in the methods that have both. The methods disagree on it if two put it in opposite orders, each by more than any stated margin, and it's otherwise too close to tell if one is within that margin. Signs are counted likewise. A percentage is null where the mean size is within the margin. Agreement between methods doesn't show that they're right.", "quantities": [{"quantity": "the energy of the equation, per molecule, in eV", "methods_and_checks": ["Plane-wave PAW DFT in VASP 6.6.1, at 0 K with no vibrations. rev-vdW-DF2 relaxed the structures, and r²SCAN+rVV10, optB88-vdW and BEEF-vdW are single points on those. These calculations missed our marks against measured monolayers, as their changes of work function are off by 69 to 87%, mostly too negative, and their energies are unchecked. A second, harder search of 55 random layers found a packing over 0.1 eV lower for 3 of them, by up to 0.3 eV (16%). It moved their changes of work function, which depend strongly on the packing, by about 0.14 eV (12%) on average, and by up to 1.6 eV."], "members": [{"member": "R = ethyl", "note": "Protons moved as it relaxed. In each cell the molecules have given 2 to the face, where by the equation they give 1. The values are of the relaxed structure.", "rev-vdW-DF2": -5.32, "r²SCAN+rVV10": -5.77, "optB88-vdW": -5.55, "BEEF-vdW": -4.96}, {"member": "R = butyl", "note": "Protons moved as it relaxed. In each cell the molecules have given 2 to the face, where by the equation they give 1. The values are of the relaxed structure.", "rev-vdW-DF2": -5.43, "r²SCAN+rVV10": -5.87, "optB88-vdW": -5.72, "BEEF-vdW": -5.05}, {"member": "R = 1H,1H,2H,2H-perfluorohexyl", "note": "Protons moved as it relaxed. In each cell the molecules have given 2 to the face, where by the equation they give 1. The values are of the relaxed structure.", "rev-vdW-DF2": -5.58, "r²SCAN+rVV10": -6.08, "optB88-vdW": -5.97, "BEEF-vdW": -5.33}, {"member": "R = pentafluorophenyl", "note": "Protons moved as it relaxed. In each cell the molecules have given 2 to the face, where by the equation they give 1. The values are of the relaxed structure.", "rev-vdW-DF2": -5.54, "r²SCAN+rVV10": -6.03, "optB88-vdW": -5.9, "BEEF-vdW": -5.27}, {"member": "R = phenyl", "note": "Protons moved as it relaxed. In each cell the molecules have given 2 to the face, where by the equation they give 1. The values are of the relaxed structure.", "rev-vdW-DF2": -5.39, "r²SCAN+rVV10": -5.84, "optB88-vdW": -5.66, "BEEF-vdW": -5.05}, {"member": "R = benzyl", "note": "Protons moved as it relaxed. In each cell the molecules have given 2 to the face, where by the equation they give 1. The values are of the relaxed structure.", "rev-vdW-DF2": -5.54, "r²SCAN+rVV10": -5.99, "optB88-vdW": -5.86, "BEEF-vdW": -5.12}, {"member": "R = octyl", "note": "Protons moved as it relaxed. In each cell the molecules have given 2 to the face, where by the equation they give 1. The values are of the relaxed structure.", "rev-vdW-DF2": -5.69, "r²SCAN+rVV10": -6.14, "optB88-vdW": -6.11, "BEEF-vdW": -5.28}, {"member": "R = 1H,1H,2H,2H-perfluorodecyl", "note": "Protons moved as it relaxed. In each cell the molecules have given 2 to the face, where by the equation they give 1. The values are of the relaxed structure.", "rev-vdW-DF2": -5.83, "r²SCAN+rVV10": -6.39, "optB88-vdW": -6.47, "BEEF-vdW": -5.73}, {"member": "R = 11-aminoundecyl", "note": "Protons moved as it relaxed. In each cell the molecules have given 2 to the face, where by the equation they give 1. The values are of the relaxed structure.", "rev-vdW-DF2": -6.02, "r²SCAN+rVV10": -6.47, "optB88-vdW": -6.58, "BEEF-vdW": -5.51}, {"member": "R = 11-hydroxyundecyl", "note": "Protons moved as it relaxed. In each cell the molecules have given 2 to the face, where by the equation they give 1. The values are of the relaxed structure.", "rev-vdW-DF2": -6.02, "r²SCAN+rVV10": -6.47, "optB88-vdW": -6.57, "BEEF-vdW": -5.52}, {"member": "R = undec-10-enyl", "note": "Protons moved as it relaxed. In each cell the molecules have given 2 to the face, where by the equation they give 1. The values are of the relaxed structure.", "rev-vdW-DF2": -5.83, "r²SCAN+rVV10": -6.27, "optB88-vdW": -6.33, "BEEF-vdW": -5.39}, {"member": "R = undecyl", "note": "Protons moved as it relaxed. In each cell the molecules have given 2 to the face, where by the equation they give 1. The values are of the relaxed structure.", "rev-vdW-DF2": -5.93, "r²SCAN+rVV10": -6.36, "optB88-vdW": -6.45, "BEEF-vdW": -5.47}, {"member": "R = 12,12,12-trifluorododecyl", "note": "Protons moved as it relaxed. In each cell the molecules have given 2 to the face, where by the equation they give 1. The values are of the relaxed structure.", "rev-vdW-DF2": -6.06, "r²SCAN+rVV10": -6.49, "optB88-vdW": -6.64, "BEEF-vdW": -5.69}, {"member": "R = biphenyl-4-yl", "note": "Protons moved as it relaxed. In each cell the molecules have given 2 to the face, where by the equation they give 1. The values are of the relaxed structure.", "rev-vdW-DF2": -5.7, "r²SCAN+rVV10": -6.14, "optB88-vdW": -6.11, "BEEF-vdW": -5.35}, {"member": "R = dodecyl", "note": "Protons moved as it relaxed. In each cell the molecules have given 2 to the face, where by the equation they give 1. The values are of the relaxed structure.", "rev-vdW-DF2": -6.0, "r²SCAN+rVV10": -6.44, "optB88-vdW": -6.56, "BEEF-vdW": -5.5}, {"member": "R = octadecyl", "note": "Protons moved as it relaxed. In each cell the molecules have given 2 to the face, where by the equation they give 1. The values are of the relaxed structure.", "rev-vdW-DF2": -6.5, "r²SCAN+rVV10": -6.91, "optB88-vdW": -7.26, "BEEF-vdW": -5.94}], "agreement": {"margin": 0.1, "all methods": {"on_each_member's_sign": {"agree": 16, "disagree": 0}, "on_each_pair's_order": {"agree": 89, "disagree": 3, "too_close_to_tell": 28}}, "r²SCAN+rVV10 against rev-vdW-DF2": {"on_each_member's_sign": {"agree": 16, "disagree": 0}, "on_each_pair's_order": {"agree": 95, "disagree": 0, "too_close_to_tell": 25}, "mean_difference": -0.455, "mean_absolute_difference_as_percent_of_the_mean_size": 7.9, "mean_absolute_difference_in_changes_between_members_as_percent_of_their_mean_size": 9.5}, "optB88-vdW against rev-vdW-DF2": {"on_each_member's_sign": {"agree": 16, "disagree": 0}, "on_each_pair's_order": {"agree": 100, "disagree": 0, "too_close_to_tell": 20}, "mean_difference": -0.46, "mean_absolute_difference_as_percent_of_the_mean_size": 8.0, "mean_absolute_difference_in_changes_between_members_as_percent_of_their_mean_size": 48.5}, "BEEF-vdW against rev-vdW-DF2": {"on_each_member's_sign": {"agree": 16, "disagree": 0}, "on_each_pair's_order": {"agree": 89, "disagree": 3, "too_close_to_tell": 28}, "mean_difference": 0.389, "mean_absolute_difference_as_percent_of_the_mean_size": 6.7, "mean_absolute_difference_in_changes_between_members_as_percent_of_their_mean_size": 36.5}}}, {"quantity": "the change of work function, in eV", "methods_and_checks": ["Plane-wave PAW DFT in VASP 6.6.1, at 0 K with no vibrations. rev-vdW-DF2 relaxed the structures, and r²SCAN+rVV10, optB88-vdW and BEEF-vdW are single points on those. These calculations missed our marks against measured monolayers, as their changes of work function are off by 69 to 87%, mostly too negative, and their energies are unchecked. A second, harder search of 55 random layers found a packing over 0.1 eV lower for 3 of them, by up to 0.3 eV (16%). It moved their changes of work function, which depend strongly on the packing, by about 0.14 eV (12%) on average, and by up to 1.6 eV."], "members": [{"member": "R = ethyl", "note": "Protons moved as it relaxed. In each cell the molecules have given 2 to the face, where by the equation they give 1. The values are of the relaxed structure.", "rev-vdW-DF2": 0.32, "r²SCAN+rVV10": 0.45, "optB88-vdW": 0.35, "BEEF-vdW": 0.52}, {"member": "R = butyl", "note": "Protons moved as it relaxed. In each cell the molecules have given 2 to the face, where by the equation they give 1. The values are of the relaxed structure.", "rev-vdW-DF2": 0.44, "r²SCAN+rVV10": 0.57, "optB88-vdW": 0.46, "BEEF-vdW": 0.62}, {"member": "R = 1H,1H,2H,2H-perfluorohexyl", "note": "Protons moved as it relaxed. In each cell the molecules have given 2 to the face, where by the equation they give 1. The values are of the relaxed structure.", "rev-vdW-DF2": 2.29, "r²SCAN+rVV10": 2.44, "optB88-vdW": 2.33, "BEEF-vdW": 2.5}, {"member": "R = pentafluorophenyl", "note": "Protons moved as it relaxed. In each cell the molecules have given 2 to the face, where by the equation they give 1. The values are of the relaxed structure.", "rev-vdW-DF2": 1.95, "r²SCAN+rVV10": 2.06, "optB88-vdW": 1.98, "BEEF-vdW": 2.16}, {"member": "R = phenyl", "note": "Protons moved as it relaxed. In each cell the molecules have given 2 to the face, where by the equation they give 1. The values are of the relaxed structure.", "rev-vdW-DF2": 0.28, "r²SCAN+rVV10": 0.41, "optB88-vdW": 0.3, "BEEF-vdW": 0.48}, {"member": "R = benzyl", "note": "Protons moved as it relaxed. In each cell the molecules have given 2 to the face, where by the equation they give 1. The values are of the relaxed structure.", "rev-vdW-DF2": 0.66, "r²SCAN+rVV10": 0.8, "optB88-vdW": 0.69, "BEEF-vdW": 0.84}, {"member": "R = octyl", "note": "Protons moved as it relaxed. In each cell the molecules have given 2 to the face, where by the equation they give 1. The values are of the relaxed structure.", "rev-vdW-DF2": 0.48, "r²SCAN+rVV10": 0.61, "optB88-vdW": 0.5, "BEEF-vdW": 0.66}, {"member": "R = 1H,1H,2H,2H-perfluorodecyl", "note": "Protons moved as it relaxed. In each cell the molecules have given 2 to the face, where by the equation they give 1. The values are of the relaxed structure.", "rev-vdW-DF2": 2.31, "r²SCAN+rVV10": 2.46, "optB88-vdW": 2.34, "BEEF-vdW": 2.51}, {"member": "R = 11-aminoundecyl", "note": "Protons moved as it relaxed. In each cell the molecules have given 2 to the face, where by the equation they give 1. The values are of the relaxed structure.", "rev-vdW-DF2": -0.26, "r²SCAN+rVV10": -0.14, "optB88-vdW": -0.24, "BEEF-vdW": -0.06}, {"member": "R = 11-hydroxyundecyl", "note": "Protons moved as it relaxed. In each cell the molecules have given 2 to the face, where by the equation they give 1. The values are of the relaxed structure.", "rev-vdW-DF2": 0.58, "r²SCAN+rVV10": 0.7, "optB88-vdW": 0.6, "BEEF-vdW": 0.77}, {"member": "R = undec-10-enyl", "note": "Protons moved as it relaxed. In each cell the molecules have given 2 to the face, where by the equation they give 1. The values are of the relaxed structure.", "rev-vdW-DF2": 0.68, "r²SCAN+rVV10": 0.82, "optB88-vdW": 0.7, "BEEF-vdW": 0.86}, {"member": "R = undecyl", "note": "Protons moved as it relaxed. In each cell the molecules have given 2 to the face, where by the equation they give 1. The values are of the relaxed structure.", "rev-vdW-DF2": 0.43, "r²SCAN+rVV10": 0.56, "optB88-vdW": 0.45, "BEEF-vdW": 0.61}, {"member": "R = 12,12,12-trifluorododecyl", "note": "Protons moved as it relaxed. In each cell the molecules have given 2 to the face, where by the equation they give 1. The values are of the relaxed structure.", "rev-vdW-DF2": 1.11, "r²SCAN+rVV10": 1.24, "optB88-vdW": 1.14, "BEEF-vdW": 1.3}, {"member": "R = biphenyl-4-yl", "note": "Protons moved as it relaxed. In each cell the molecules have given 2 to the face, where by the equation they give 1. The values are of the relaxed structure.", "rev-vdW-DF2": 0.75, "r²SCAN+rVV10": 0.89, "optB88-vdW": 0.77, "BEEF-vdW": 0.93}, {"member": "R = dodecyl", "note": "Protons moved as it relaxed. In each cell the molecules have given 2 to the face, where by the equation they give 1. The values are of the relaxed structure.", "rev-vdW-DF2": 0.47, "r²SCAN+rVV10": 0.6, "optB88-vdW": 0.49, "BEEF-vdW": 0.65}, {"member": "R = octadecyl", "note": "Protons moved as it relaxed. In each cell the molecules have given 2 to the face, where by the equation they give 1. The values are of the relaxed structure.", "rev-vdW-DF2": 0.47, "r²SCAN+rVV10": 0.6, "optB88-vdW": 0.49, "BEEF-vdW": 0.65}], "agreement": {"margin": 0.3, "all methods": {"on_each_member's_sign": {"agree": 14, "disagree": 0, "too_close_to_tell": 2}, "on_each_pair's_order": {"agree": 72, "disagree": 0, "too_close_to_tell": 48}}, "r²SCAN+rVV10 against rev-vdW-DF2": {"on_each_member's_sign": {"agree": 14, "disagree": 0, "too_close_to_tell": 2}, "on_each_pair's_order": {"agree": 72, "disagree": 0, "too_close_to_tell": 48}, "mean_difference": 0.132, "mean_absolute_difference_as_percent_of_the_mean_size": 15.7, "mean_absolute_difference_in_changes_between_members_as_percent_of_their_mean_size": 1.5}, "optB88-vdW against rev-vdW-DF2": {"on_each_member's_sign": {"agree": 14, "disagree": 0, "too_close_to_tell": 2}, "on_each_pair's_order": {"agree": 72, "disagree": 0, "too_close_to_tell": 48}, "mean_difference": 0.0244, "mean_absolute_difference_as_percent_of_the_mean_size": 2.9, "mean_absolute_difference_in_changes_between_members_as_percent_of_their_mean_size": 0.8}, "BEEF-vdW against rev-vdW-DF2": {"on_each_member's_sign": {"agree": 14, "disagree": 0, "too_close_to_tell": 2}, "on_each_pair's_order": {"agree": 72, "disagree": 0, "too_close_to_tell": 48}, "mean_difference": 0.19, "mean_absolute_difference_as_percent_of_the_mean_size": 22.6, "mean_absolute_difference_in_changes_between_members_as_percent_of_their_mean_size": 1.6}}}]}